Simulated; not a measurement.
{"material": "amorphous Si₇₉Al₁₂Ti₉ oxynitride with 37% N", "family": "silicate, aluminate and oxynitride glasses", "design": {"Al": 12, "Mg": 0, "Sr": 0, "La": 0, "Y": 0, "Sc": 0, "Ta": 0, "Ti": 9, "nitrogen": 37}, "nominal_atomic_percent": {"Si": 29.96, "Al": 4.55, "Ti": 3.41, "O": 39.11, "N": 22.97}, "method": "One small cell of this glass, which a learned potential quenched from the melt. r²SCAN in the DFT code relaxed the atoms without spin, in a cell whose volume the potential had set, and HSE06 was run on the result. A gap lies between a cell's highest filled and lowest empty levels at Γ, so tail and defect states count. The formation energy is from the elements' crystals and O₂ and N₂ molecules, with no correction. The quench is many orders of magnitude faster than any real melt's, and the glass has no hydrogen or pores, so a deposited film may be denser or lighter. This composition may crystallise, unmix or lose nitrogen when it is really melted.", "check_against_measurements": "None of these values has been checked against measurements.", "atoms_in_the_cell": {"Al": 4, "N": 18, "O": 31, "Si": 24, "Ti": 2}, "shows_crystalline_order": false, "formation_energy_ev_per_atom": -2.128, "r2scan_gap_ev": 1.938, "hse06_gap_ev": 3.077, "relaxation": {"converged": true, "steps": 6, "energy_change_ev": -0.147, "largest_force_left_ev_per_angstrom": 0.047}, "structure_from_the_learned_potential": {"cubic_cell_side_angstrom": 10.033, "positions_angstrom": {"Al": [[3.22, 1.186, 5.451], [8.622, 4.147, 8.408], [6.593, 0.903, 0.403], [0.603, 2.758, 3.552]], "N": [[1.234, 9.716, 1.49], [2.605, 1.634, 9.717], [8.75, 6.524, 1.945], [4.976, 0.849, 6.034], [4.673, 8.055, 5.99], [0.722, 0.213, 8.275], [4.082, 2.288, 4.195], [4.044, 4.139, 9.228], [9.3, 3.603, 2.503], [6.776, 6.262, 6.982], [8.672, 5.735, 9.184], [2.541, 9.53, 4.871], [3.65, 8.433, 0.595], [2.325, 1.938, 6.867], [4.697, 4.929, 6.4], [8.747, 8.274, 7.831], [0.029, 8.391, 3.891], [4.442, 3.107, 1.441]], "O": [[8.329, 0.868, 7.144], [4.594, 8.45, 3.254], [6.181, 9.213, 7.835], [8.893, 5.952, 4.278], [7.249, 3.673, 7.504], [0.044, 1.81, 0.658], [0.217, 1.074, 3.626], [2.097, 4.625, 7.256], [2.503, 7.122, 4.299], [6.102, 9.602, 1.604], [3.86, 0.646, 2.077], [1.2, 7.922, 9.3], [7.394, 1.86, 1.597], [6.626, 0.87, 3.922], [8.399, 3.04, 9.712], [1.586, 7.143, 1.714], [1.01, 7.995, 6.559], [5.328, 1.533, 9.46], [0.865, 3.368, 5.149], [10.018, 3.179, 7.722], [6.476, 5.269, 1.043], [6.412, 3.28, 5.189], [3.976, 6.537, 8.084], [7.288, 8.259, 3.711], [3.466, 9.742, 7.853], [7.936, 0.307, 9.45], [3.665, 5.633, 2.329], [2.015, 2.355, 2.296], [7.027, 7.418, 9.699], [1.107, 5.171, 3.137], [8.586, 9.72, 2.213]], "Si": [[2.274, 6.242, 2.825], [7.139, 9.72, 2.956], [1.997, 8.33, 0.67], [5.648, 1.85, 4.849], [2.337, 0.853, 8.171], [4.839, 9.531, 6.973], [4.113, 2.527, 9.848], [6.333, 4.406, 6.43], [3.613, 4.929, 7.778], [3.699, 2.164, 2.611], [9.483, 5.224, 2.886], [3.748, 8.348, 4.607], [1.564, 1.29, 1.007], [8.725, 2.658, 1.239], [8.66, 7.395, 3.491], [7.752, 6.223, 0.567], [7.722, 9.627, 7.961], [1.294, 8.384, 5.022], [7.792, 6.897, 8.268], [0.086, 9.753, 2.795], [5.088, 6.62, 6.847], [4.436, 9.188, 1.783], [1.328, 3.291, 6.675], [0.427, 8.549, 8.016]], "Ti": [[4.688, 4.88, 0.949], [9.369, 1.469, 8.555]]}}, "structure_relaxed_by_dft": {"cubic_cell_side_angstrom": 10.033, "positions_angstrom": {"Al": [[3.238, 1.195, 5.46], [8.66, 4.154, 8.4], [6.598, 0.917, 0.414], [0.587, 2.739, 3.554]], "N": [[1.242, 9.696, 1.492], [2.603, 1.635, 9.731], [8.699, 6.504, 1.963], [4.996, 0.854, 6.048], [4.645, 8.04, 5.999], [0.722, 0.233, 8.254], [4.085, 2.305, 4.215], [4.07, 4.112, 9.222], [9.309, 3.61, 2.505], [6.752, 6.241, 6.998], [8.669, 5.746, 9.156], [2.55, 9.559, 4.855], [3.653, 8.439, 0.582], [2.374, 1.947, 6.892], [4.704, 4.907, 6.433], [8.744, 8.279, 7.835], [0.024, 8.388, 3.867], [4.446, 3.106, 1.443]], "O": [[8.34, 0.851, 7.159], [4.592, 8.461, 3.245], [6.177, 9.177, 7.82], [8.885, 5.96, 4.305], [7.284, 3.688, 7.504], [0.035, 1.775, 0.688], [0.183, 1.064, 3.624], [2.094, 4.628, 7.281], [2.496, 7.161, 4.276], [6.099, 9.611, 1.611], [3.857, 0.658, 2.087], [1.204, 7.931, 9.269], [7.382, 1.913, 1.587], [6.62, 0.87, 3.928], [8.456, 3.043, 9.699], [1.569, 7.112, 1.657], [1.001, 8.018, 6.53], [5.319, 1.522, 9.473], [0.928, 3.35, 5.135], [0.003, 3.146, 7.681], [6.473, 5.253, 0.985], [6.442, 3.276, 5.214], [3.969, 6.523, 8.1], [7.286, 8.264, 3.759], [3.467, 9.736, 7.858], [7.921, 0.308, 9.449], [3.65, 5.636, 2.326], [2.015, 2.333, 2.318], [7.014, 7.42, 9.689], [1.076, 5.216, 3.171], [8.563, 9.714, 2.21]], "Si": [[2.253, 6.251, 2.805], [7.126, 9.711, 2.98], [2.005, 8.32, 0.647], [5.655, 1.872, 4.862], [2.353, 0.857, 8.188], [4.833, 9.524, 6.963], [4.118, 2.526, 9.863], [6.344, 4.41, 6.455], [3.619, 4.924, 7.796], [3.706, 2.174, 2.631], [9.459, 5.227, 2.901], [3.752, 8.363, 4.601], [1.569, 1.274, 1.018], [8.738, 2.668, 1.233], [8.642, 7.388, 3.505], [7.746, 6.22, 0.54], [7.708, 9.617, 7.975], [1.306, 8.395, 4.99], [7.77, 6.895, 8.255], [0.069, 9.748, 2.775], [5.069, 6.595, 6.846], [4.426, 9.203, 1.775], [1.372, 3.285, 6.675], [0.424, 8.558, 7.989]], "Ti": [[4.677, 4.883, 0.946], [9.361, 1.49, 8.537]]}}, "run_times": ["a learned potential's quench at 7 K/ps in LAMMPS, 4 melts to a run, 4 runs (401 to 403 atoms): 3,933 to 5,046 s each on 4 vCPUs (AMD EPYC).", "a learned potential's quench of 6 small cells in LAMMPS (79 atoms): 299 s on 4 vCPUs (AMD EPYC).", "r²SCAN relaxation, 6 runs (79 to 82 atoms): 17 to 127 s each on 16 vCPUs (AMD EPYC, Intel Xeon).", "r²SCAN single point, 6 runs (79 to 82 atoms): 6 to 14 s each on 16 vCPUs (AMD EPYC, Intel Xeon).", "HSE06 single point, 6 runs (79 to 82 atoms): 14 to 36 s each on 16 vCPUs (AMD EPYC, Intel Xeon)."]}